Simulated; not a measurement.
{"formula": "YMg5Ni", "space_group": "Cmcm", "property": "orbital make-up of the electronic states", "method": {"name": "r²SCAN, with Löwdin's projections of the states", "program": "our DFT code", "known_error": "In our tests on 61 crystals, our DFT code and VASP agreed within 0.05 eV on a centre and 1 point on a share nine times in ten, but another choice of orbitals often changes a share by 10 to 60% of itself, and typically moves a centre by 0.1 eV, or by 0.3 for an early metal's d and 0.7 for a metal's p."}, "notes": ["Our DFT code projects the states on free atoms' orbitals, made orthogonal by Löwdin's method, and our own script averages over energy, so counts and shares are approximate.", "A shell's centre is the mean energy of the middle 80% of its filled states, over all its element's atoms, and its marks are the means around their 10% and 90% points. Its count includes its share of the bonds, so a formally empty shell has one too.", "Energies are from the Fermi level, and states are counted down to −12 eV, or −17 for Y 4d. A shell may have gaps between its marks, so its centre is a mean and needn't be a level. Weight in a distant band can pull a mark far out, and the centre too.", "Densities of states are of both spins, and are converged to about 5%, except beside narrow peaks and in dips. Those at the Fermi level are averaged over about 0.1 eV, so beside a steep edge they take in its tail.", "The d shell of Y is wide enough to take in part of the neighbours' states, so its weight in the filled states and at the Fermi level can be too high."], "caution": "Some of these results are doubtful; see the notes after them.", "values": {"filled_shells": {"Y 4d": {"electrons_per_atom": 2.7, "centre_eV": -1.74, "lower_mark_eV": -3.6, "upper_mark_eV": -0.3}, "Ni 3d": {"electrons_per_atom": 9.1, "centre_eV": -1.67, "lower_mark_eV": -2.3, "upper_mark_eV": -1.0}}, "states_at_the_fermi_level_per_eV_per_atom": 0.47, "mean_states_per_eV_per_atom_in_ranges_from_the_fermi_level": {"−1.5 to 0 eV": 0.65, "−0.3 to 0 eV": 0.47, "0 to 0.3 eV": 0.48, "0 to 1.5 eV": 0.57}, "shares_at_the_fermi_level_percent": {"Y 4d": 29, "Ni 3d": 14, "the rest": 57}, "states_at_the_fermi_level_per_eV_per_atom_of_its_element": {"Y 4d": 0.97, "Ni 3d": 0.45}}, "structure": {"cell": {"a": 4.277, "b": 9.955, "c": 14.022}, "sites": [["Y", "4c", 0, 0.1073, 0.25], ["Mg", "4a", 0, 0, 0], ["Mg", "8f", 0, 0.2971, 0.5769], ["Mg", "8f", 0, 0.3981, 0.1431], ["Ni", "4c", 0, 0.8144, 0.25]], "relaxed_in": "r²SCAN", "starting_structure": "a guess, made by putting other elements into another crystal's structure, and relaxing or resizing it with learned potentials"}, "ground_state": {"method": "r²SCAN", "program": "our DFT code", "energy_above_hull_meV_per_atom": 0, "magnetic_order": "none"}, "notes_on_the_results": {"notes": ["Within 1.5 eV of the Fermi level the density of states, per eV and atom and averaged over about 0.1 eV, is highest (1.32) at the lower end of that range. Within 1.5 eV of the Fermi level it is lowest (0.44) at +0.05 eV.", "The rest of the states lies in shells that aren't named, such as most elements' outer s, or in no orbital, as between the atoms. At the Fermi level it is so large that the named shells are a poor description. Most metals' empty p shells aren't projected on, so their neighbours' counts and shares take in part of that weight."]}, "run_times": {"this_property": ["Our DFT code, r²SCAN single point with density of states (14 atoms, 243 k-points, 1,445-point k-mesh for the density of states): 43 s on 16 vCPUs (AMD EPYC)."]}}